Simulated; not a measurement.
{"property": "migration barrier, by several methods", "host": "K2S", "host_structure": "antifluorite", "defect": "vacancy of K", "charge": -1, "unpaired_electrons": 0, "definition": "One hop of an atom of K into the fully charged vacancy, over the shortest distance between two sites of that element (in r²SCAN's perfect crystal, 3.70 Å), counted from the lower of its two ends. It had one elastic band, and no other path or form was sought, so it needn't be the barrier to long-range diffusion. That charge needn't be the stable one.", "in_every_method": "The structures are r²SCAN's, in fixed supercells on the host's r²SCAN lattice, and the other methods' values are at those. A method shares the doubts of those that it builds on. There is no zero-point, thermal or spin–orbit term, and the two functionals have no added dispersion term. The supercells have no spin polarisation. A charged cell has a uniform background, and no correction, which would nearly cancel in a barrier.", "check_against_measurements": "The measured barriers were in cubic halides, LiH, MgO and SrTiO₃, and all but one were under 1 eV, so they say little of other oxides, nitrides or higher charges, whose errors may be several times as large.", "methods": [{"method": "r²SCAN", "program": "dft", "how": "Plane-wave PAW DFT at 520 eV, in 324 sites. The structures were relaxed with Γ alone, and the value is from single points with one mean-value k-point.", "known_error": "It missed 18 measured barriers of vacancies in simple salts and oxides by 0.10 eV on average (at worst 0.34 too low).", "barrier_eV": 0.3, "energies_of_the_band's_images_as_relaxed_eV": [0.0, 0.07, 0.23, 0.3, 0.23, 0.07, 0.0]}, {"method": "HSE06", "program": "dft", "how": "r²SCAN's value, plus the change from r²SCAN to HSE06 in self-consistent single points, in 96 sites at 520 eV with one mean-value k-point.", "known_error": "It missed 18 measured barriers of vacancies in simple salts and oxides by 0.12 eV on average (at worst 0.38 too low).", "barrier_eV": 0.28}, {"method": "RPA+ on r²SCAN's orbitals", "program": "dft", "how": "r²SCAN's value, plus the change from r²SCAN to exact exchange with random-phase correlation and a local short-range correction, evaluated once on r²SCAN's orbitals. That is for the whole cell of 96 sites at 500 eV, without the cores' correlation, at the one k-point (½, ½, 0).", "known_error": "It missed 18 measured barriers of vacancies in simple salts and oxides by 0.09 eV on average (at worst 0.33 too low). Another k-point moved its change by up to 0.24 eV in a test with a small gap, and by 0.03 or less in four others.", "barrier_eV": 0.3, "each_run_with_its_scf": ["42.9 minutes on 32 vCPUs, with 29 GiB", "41.5 minutes on 32 vCPUs, with 29 GiB"]}, {"method": "RPA+ on HSE06's orbitals", "program": "dft", "how": "HSE06's value, plus the change from HSE06 to exact exchange with random-phase correlation and a local short-range correction, evaluated once on HSE06's orbitals. That is for the whole cell of 96 sites at 500 eV, without the cores' correlation, at the one k-point (½, ½, 0).", "known_error": "It missed 18 measured barriers of vacancies in simple salts and oxides by 0.09 eV on average (at worst 0.34 too low). Other k-points moved its change by up to 0.05 eV in five hops in Si and Ge.", "barrier_eV": 0.3, "each_run_with_its_scf": ["47.9 minutes on 32 vCPUs, with 36 GiB", "47.5 minutes on 32 vCPUs, with 36 GiB"]}, {"method": "CCSD(T) embedded in RPA+", "program": "dft", "how": "The value in RPA+ on HSE06's orbitals, plus the change when coupled cluster with singles, doubles and perturbative triples replaces it for 40 electrons on and around 1 K and 4 S, in the same cell and at the same k-point. It keeps about 8 to 11 virtual natural orbitals for each occupied one, with an MP2 correction for more. The rest of the crystal stays in RPA+.", "known_error": "It missed 18 measured barriers of vacancies in simple salts and oxides by 0.09 eV on average (at worst 0.34 too low). A larger region or more virtual orbitals moved it by up to 0.03 eV in five simple closed-shell hops.", "barrier_eV": 0.3, "each_run_with_its_scf_and_rpa": ["105.8 minutes on 32 vCPUs, with 39 GiB", "89.2 minutes on 32 vCPUs, with 40 GiB"]}], "warnings_in_those_runs": {"correlation_precision": "With these settings, the correlated method runs partly below double precision."}, "structures": {"about": "r²SCAN's places in the smaller cell, in Å, of the atoms near the change, at the minimum and then at the saddle, where like atoms are paired by nearness. A star marks CCSD(T)'s region.", "unit_cell_ang": [[7.402, 0.0, 0.0], [0.0, 7.402, 0.0], [0.0, 0.0, 7.402]], "supercell_ang": [[14.804, 0.0, 0.0], [0.0, 14.804, 0.0], [0.0, 0.0, 14.804]], "atoms": ["K* 0.00 0.00 0.00 → -0.06 -1.58 0.06", "S* -1.98 -1.45 -1.98 → -2.10 -1.58 -2.09", "S* 1.98 -1.45 1.98 → 2.09 -1.58 2.10", "S* -1.85 2.10 1.85 → -1.92 2.13 1.92", "S* 1.85 2.10 -1.85 → 1.93 2.15 -1.93"]}, "run_times": ["r²SCAN relaxation of the crystal, in the DFT code (12 atoms): 15 s on 16 vCPUs (AMD EPYC).", "r²SCAN relaxation, in the DFT code, 4 runs (95 to 323 atoms): 40 to 258 s each on 16 vCPUs (AMD EPYC).", "r²SCAN elastic band, in the DFT code, 2 runs (95 to 323 atoms): 92 to 490 s each on 32 vCPUs (AMD EPYC).", "r²SCAN single point, in the DFT code, 4 runs (95 to 323 atoms): 22 to 339 s each on 16 vCPUs (AMD EPYC).", "HSE06 single point, in the DFT code, 2 runs (95 atoms): 160 to 162 s each on 16 vCPUs (AMD EPYC).", "RPA+ single point on r²SCAN's orbitals, in the DFT code, 2 runs (95 atoms): 2,490 to 2,577 s each on 32 vCPUs (AMD EPYC).", "RPA+ single point on HSE06's orbitals, in the DFT code, 2 runs (95 atoms): 2,849 to 2,877 s each on 32 vCPUs (AMD EPYC).", "CCSD(T) within RPA+ single point on HSE06's orbitals, in the DFT code, 2 runs (95 atoms): 5,351 to 6,351 s each on 32 vCPUs (AMD EPYC)."]}